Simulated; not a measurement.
{"reaction": "Co(Me-amd)2 + Si2H6 → Co(Me-amd)(SiH3) + SiH3N(C(CH3)(NCH3))(CH3)", "what": "Silylation in the gas: Me-amd on Co changes places with SiH3 on the Si of Si2H6.", "abbreviations": {"Me-amd": "N,N'-dimethylacetamidinate, C4H9N2"}, "about": "One reaction of two uncharged molecules in the gas. The first is a precursor for atomic layer or chemical vapour deposition, a fragment of one or the product of its earlier exchanges, and the other a co-reactant, etchant, by-product or radical that it may meet. Such reactions run where doses overlap, and are only analogues of those on a surface. The reaction was listed by rule, so the same pair may react faster in another way, and its molecules may never have been made. Each is taken as a monomer, though some, such as BH3 and many of Al's, dimerise. Formulas show which atoms are joined, and no multiple bonds.", "method": {"program": "PySCF 2.15.1, in Gaussian basis sets with density fitting. Elements beyond Kr have scalar-relativistic core potentials, and lighter ones no relativity.", "search": "The learned potential OrbMol-v2 searched each molecule's shapes, conformers and spins. It sought the path from random guesses with the bonds half made, and by drawing the free molecules together, and followed each saddle down on both sides. Isomers of one complex are taken to interconvert freely.", "structures": "The lowest few forms of each molecule and the lowest path's saddles were relaxed in ωB97X-D3(BJ), in def2-TZVP with def2-SVP on C and H. So were that path's intermediates, and the reactants' complex and the deepest one where the potential binds them by over 34 kJ/mol, in one whole spin. That functional also gave the harmonic vibrations (by finite differences), the dipoles, the Mayer bond orders and the Hirshfeld charges, whose free atoms are spherical, spin-restricted Hartree–Fock ones.", "energies": "Single points on those structures in def2-TZVPD, with no counterpoise correction. ωB97M-V is the main method, and each molecule has the spin that is lowest in it. Open shells are unrestricted, and so is a singlet saddle, pair's complex or molecule with a partly filled d shell, where ωB97X-D3(BJ) finds that lower. Those states were tested for stability only in that functional, from which the others start. The d⁰ molecules of Cr, Ru and Os were tested too, unless a doubt says otherwise, but are taken as open shells only where all four functionals prefer that by 8 kJ/mol or more, since exact exchange favours it. Other singlet molecules are restricted and untested. r²SCAN has no exact exchange, and usually puts barriers too low. Spin–orbit coupling is left out, but for the levels of free O, OH and halogen atoms, which are from separate first-order PBE0 runs in our DFT code.", "thermal_terms": "Ideal gases at 1 bar, of rigid rotors with unscaled harmonic vibrations, each in one conformer. The entropy of modes under about 100 cm⁻¹ is damped by Grimme's formula. All the methods share these terms.", "rates": "Transition-state theory from the free reactants over each saddle, with Eckart's tunnelling. That is in series with their meeting, as hard spheres 5 Å across, and with the products' parting, by detailed balance with such a meeting (or for a single product, with its falling apart at kT/h). They're forward rates, in the limit of high pressure, with any complex in a steady state. An error of 10 kJ/mol changes one eightfold at 300 °C. The shared entropies' error can be tenfold too, and isn't in the spread."}, "known_errors": ["Against measurements on small molecules, ωB97M-V missed three of our five marks. Its reaction enthalpies are off by 7 kJ/mol on average (8%) in 27 cases with no transition metal, which passed, and by 20 (24%) in 14 with one, which missed. Its 16 rates of abstraction are off threefold on average, which passed. Its 12 other rates are off twentyfold, and their changes between like cases by 106%, which missed. The worst are its only two of transition metals: Ti(NMe2)4 with NH3 is ten million times too slow, for no known reason, and Fe(CO)4 with H2, which changes spin, 20,000 times too fast. Its 20 activation energies are off by 7 kJ/mol (42%), which missed. In that order CCSD(T), which lacks that Ti case, is off by 6%, 16%, elevenfold, eightfold and 21%. Four more cases have no calculated rate. Nearly all the rates are of silanes and germanes, and none is of Mo, W, Ru, Rh or Ir, nor of an exchange between centres, a silylation, an addition to an oxo or a transfer of O.", "In 47 random cases with a rate, most of them small, a separate search from other random starts gave one over ten times higher in 1 (2%), by 300,000 times, and over ten times lower in 2.", "DFT refines only the potential's lowest saddle for a stage, unless that fails. "], "molecules": {"Co(Me-amd)2": {"spin": "quartet", "other_spins_over_it_kJ_mol": {"doublet": {"ωB97M-V": 30.2, "PW6B95-D3(BJ)": 22.3, "PBE0-D3(BJ)": 30.6, "r²SCAN-D4": 2.8}}, "reacting_bonds": ["Co–N 2.03 Å, order 0.54; summed over that group's 2 donor atoms, 1.08"], "charges_e": ["Co +0.37"], "dipole_D": 0.03, "symmetry_number": 4}, "Si2H6": {"spin": "singlet", "reacting_bonds": ["Si–Si 2.33 Å, order 0.95"], "charges_e": ["Si +0.20"], "dipole_D": 0.0, "symmetry_number": 6}, "Co(Me-amd)(SiH3)": {"spin": "quartet", "reacting_bonds": ["Co–Si 2.41 Å, order 0.93"], "charges_e": ["Co +0.36"], "dipole_D": 5.83, "symmetry_number": 1}, "SiH3N(C(CH3)(NCH3))(CH3)": {"spin": "singlet", "reacting_bonds": ["Si–N 1.76 Å, order 0.94; summed over that group's 2 donor atoms, 1.14"], "charges_e": ["Si +0.32"], "dipole_D": 3.19, "symmetry_number": 1}}, "reaction_enthalpy_at_298_K_kJ_mol": {"ωB97M-V": 63.6, "PW6B95-D3(BJ)": 67.1, "PBE0-D3(BJ)": 69.0, "r²SCAN-D4": 73.8, "range": "10.2 kJ/mol, 15% of their mean size", "signs": "agree"}, "of_which_zero_point_kJ_mol": 4.8, "reaction_entropy_at_298_K_J_mol_K": 34.9, "ωB97M-V_reaction_free_energy_at_1_bar_kJ_mol": {"100 °C": 50.7, "200 °C": 47.4, "300 °C": 44.3, "400 °C": 41.2}, "paths": [{"whole_spin": "quartet", "tries": 224, "path": "The lowest found. A lower one may exist.", "stages": [{"saddle_between": "the reactants' complex and the products' complex, by descents on the potential, whose saddle is like this one", "imaginary_mode_cm-1": "123i", "enthalpy_over_the_free_reactants_at_298_K_kJ_mol": {"ωB97M-V": 32.1, "PW6B95-D3(BJ)": 18.7, "PBE0-D3(BJ)": 15.9, "r²SCAN-D4": 0.9, "range": "31.2 kJ/mol, 185% of their mean size", "signs": "too near zero to tell"}, "of_which_zero_point_kJ_mol": 9.0, "entropy_at_298_K_J_mol_K": -187.4, "parting": ["Co–N 2.05 Å, order 0.51", "Si–Si 2.40 Å, order 0.85"], "forming": ["Co–Si 3.06 Å, order 0.13", "Si–N 1.85 Å, order 0.74; summed over that group's 2 donor atoms, 0.77"], "other_bonds_between_the_two": ["Co–Si 2.32 Å, order 0.47", "Co–H 1.71 Å, order 0.43"], "charge_on_the_first_reactants_atoms_e": 0.19, "spin_on_them": 2.78, "structure_Å": "Co 0.00 0.00 0.00; C 2.37 -1.34 1.91; H 2.15 -2.36 2.29; H 3.00 -1.46 1.01; H 2.99 -0.83 2.67; N 1.18 -0.60 1.55; C 0.23 -0.29 2.42; C 0.26 -0.61 3.89; H 1.22 -1.03 4.20; H 0.06 0.30 4.48; H -0.53 -1.34 4.12; N -0.80 0.33 1.84; C -1.99 0.69 2.57; H -2.69 1.19 1.89; H -2.52 -0.18 3.00; H -1.79 1.40 3.40; C 1.18 2.64 0.05; H 0.58 3.57 0.11; H 2.22 2.91 -0.18; H 1.16 2.16 1.03; N 0.63 1.71 -0.94; C 0.53 2.09 -2.19; C 1.01 3.45 -2.64; H 0.99 3.56 -3.73; H 0.37 4.23 -2.19; H 2.04 3.62 -2.29; N -0.03 1.24 -3.07; C -0.28 1.56 -4.46; H -0.89 2.47 -4.58; H -0.84 0.73 -4.91; H 0.66 1.68 -5.03; Si -0.57 -0.32 -2.23; H -1.09 -1.26 -3.25; H 0.91 -0.69 -2.01; H -0.78 -1.29 -0.82; Si -2.52 0.87 -1.50; H -2.28 2.15 -0.77; H -3.25 1.27 -2.75; H -3.48 0.07 -0.69"}], "lowest_complexes_found": [{"what": "the products' complex", "enthalpy_over_the_free_reactants_at_298_K_kJ_mol": {"ωB97M-V": -36.5, "PW6B95-D3(BJ)": -31.1, "PBE0-D3(BJ)": -28.7, "r²SCAN-D4": -34.4, "range": "7.8 kJ/mol, 24% of their mean size", "signs": "agree"}, "entropy_at_298_K_J_mol_K": -167.6, "parting": ["Co–N 2.10 Å, order 0.36", "Si–Si 3.64 Å, order 0.03"], "forming": ["Co–Si 2.42 Å, order 0.88", "Si–N 1.76 Å, order 0.95; summed over that group's 2 donor atoms, 1.02"], "charge_on_the_first_reactants_atoms_e": 0.15, "spin_on_them": 2.87}]}], "rates": {"°C": [100, 200, 300, 400], "log10_rate_constant_cm3_per_molecule_and_s": {"ωB97M-V": [-20.8, -19.7, -19.0, -18.4], "PW6B95-D3(BJ)": [-18.9, -18.2, -17.7, -17.4], "PBE0-D3(BJ)": [-18.5, -17.9, -17.5, -17.2], "r²SCAN-D4": [-18.1, -16.4, -16.1, -16.0], "range": [2.7, 3.3, 2.9, 2.4]}, "ωB97M-V_log10_chance_per_collision": [-11.3, -10.2, -9.5, -9.1], "ωB97M-V_limited_at_300_°C_by": "a saddle", "ωB97M-V_tunnelling_factor_at_the_highest_saddle": [1.0, 1.0, 1.0, 1.0]}, "run_times": ["search over shapes, conformers and spins, with the learned potential OrbMol-v2 (31 atoms): 229 s on 16 vCPUs (AMD EPYC).", "ωB97X-D3(BJ) relaxations and vibrations, and single points in four functionals, in PySCF (31 atoms): 16,410 s on 16 vCPUs (AMD EPYC).", "search over shapes, conformers and spins, with the learned potential OrbMol-v2, 3 runs (8 to 20 atoms): 16 to 140 s each on 4 vCPUs (AMD EPYC, Intel Xeon).", "ωB97X-D3(BJ) relaxations and vibrations, and single points in four functionals, in PySCF (8 atoms): 60 s on 4 vCPUs (AMD EPYC).", "ωB97X-D3(BJ) relaxations and vibrations, and single points in four functionals, in PySCF, 2 runs (19 to 20 atoms): 588 to 13,309 s each on 8 vCPUs (AMD EPYC, Intel Xeon).", "search for a reaction's path, with the learned potential OrbMol-v2, 2 runs (39 atoms): 2,732 to 3,730 s each on 16 vCPUs (AMD EPYC, Intel Xeon).", "ωB97X-D3(BJ) saddle search and vibrations, and single points in four functionals, in PySCF (39 atoms): 14,768 s on 32 vCPUs (AMD EPYC).", "ωB97X-D3(BJ) relaxation of a complex, its vibrations, and single points in four functionals, in PySCF (39 atoms): 18,605 s on 32 vCPUs (AMD EPYC)."]}